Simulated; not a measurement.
{"formula": "Ba2CrN3", "space_group": "P-1", "property": "phonon spectrum", "method": {"name": "harmonic phonons by finite displacements in r²SCAN", "program": "The DFT code for the forces and phonopy 4.13 for the interpolation, with our own scripts for the force constants and sums", "known_error": "In our tests of r²SCAN on insulators without moments, the highest optical frequency at Γ, without any longitudinal shift, was typically 1.3% from the measured one (91 crystals) and the entropy at 298 K 1.2% (62), with nine in ten within about 6 and 4%, but one soft polar mode was 30% too low."}, "notes": ["The force constants are from frozen waves at 8 distinct wavevectors, on a superlattice that is at least 11 Å across.", "The LO–TO splitting is from Born charges and ε∞ found by perturbation theory with r²SCAN.", "The optical frequencies at Γ are without the shift of the longitudinal modes.", "The sums over the modes are given whether or not the crystal survives to each temperature, and leave out anharmonicity and thermal expansion.", "An instability between the calculated wavevectors could be missed, as could a weak one to a uniform strain.", "The Debye temperature is that of a Debye spectrum with the same mean frequency, and can lie far from the usual one, which rests on the sound waves.", "The dispersion's lines are in the reciprocal axes of the conventional cell, and run from Γ up to the wave that doubles the primitive cell. A point with * is interpolated, which is least sure for the lowest branches, and can make a real mode imaginary. At ζ = 0 the longitudinal modes have their shift for that direction.", "Wavevectors q are in the reciprocal axes of the conventional cell."], "caution": "The crystal's structure or ground state is in some doubt; see the notes after the results.", "values": {"has_imaginary_modes": false, "highest_frequency_cm-1": 866, "optical_frequencies_at_gamma_cm-1": [75, 85, 86, 91, 94, 105, 120, 122, 130, 143, 146, 157, 163, 183, 207, 256, 270, 299, 315, 340, 387, 401, 415, 439, 462, 474, 552, 711, 738, 751, 754, 797, 855], "highest_longitudinal_frequency_at_gamma_cm-1": 864, "frequencies_at_zone_boundary_cm-1": {"q = (1/2, 0, 1/2)": [39, 56, 70, 74, 76, 87, 88, 101, 104, 118, 122, 128, 151, 160, 171, 184, 192, 199, 258, 296, 303, 328, 337, 397, 408, 420, 435, 457, 466, 556, 703, 752, 755, 768, 833, 854], "q = (1/2, 0, 0)": [46, 62, 69, 74, 79, 86, 87, 98, 108, 115, 116, 126, 152, 161, 165, 188, 193, 196, 264, 288, 293, 328, 344, 400, 408, 424, 430, 463, 468, 555, 699, 743, 776, 786, 803, 852], "q = (1/2, 1/2, 1/2)": [49, 53, 74, 76, 78, 82, 94, 105, 105, 113, 115, 125, 154, 164, 168, 195, 197, 198, 258, 282, 295, 330, 342, 383, 403, 415, 444, 458, 484, 556, 704, 745, 756, 765, 808, 854], "q = (1/2, 1/2, 0)": [53, 62, 67, 73, 76, 86, 91, 104, 104, 120, 124, 137, 157, 162, 182, 192, 202, 206, 252, 268, 297, 326, 340, 386, 400, 425, 442, 459, 469, 556, 705, 745, 764, 769, 819, 852], "q = (0, 1/2, 0)": [53, 57, 60, 69, 81, 86, 91, 107, 108, 116, 116, 136, 145, 151, 167, 183, 186, 201, 257, 273, 291, 310, 341, 386, 406, 417, 430, 453, 483, 552, 715, 739, 778, 787, 838, 855], "q = (0, 0, 1/2)": [54, 57, 58, 68, 82, 85, 88, 101, 110, 120, 125, 125, 141, 157, 160, 174, 191, 198, 250, 258, 307, 346, 353, 384, 396, 403, 432, 469, 474, 552, 716, 738, 748, 778, 836, 860], "q = (0, 1/2, 1/2)": [62, 64, 72, 76, 80, 88, 92, 98, 104, 111, 114, 137, 151, 152, 161, 168, 178, 194, 236, 277, 303, 338, 338, 386, 403, 403, 437, 463, 467, 552, 720, 740, 777, 798, 805, 859]}, "dispersion_cm-1": {"(ζ, 0, 0)": {"ζ = 0": [0, 0, 0, 75, 85, 87, 94, 97, 105, 120, 122, 130, 146, 156, 157, 183, 207, 218, 267, 271, 299, 316, 340, 387, 401, 415, 445, 463, 474, 552, 711, 740, 754, 789, 807, 855], "ζ = 1/4*": [31, 44, 61, 75, 80, 84, 94, 96, 106, 117, 118, 122, 149, 156, 163, 184, 199, 219, 264, 271, 301, 320, 343, 394, 403, 421, 440, 459, 473, 553, 705, 742, 763, 788, 804, 854], "ζ = 1/2": [46, 62, 69, 74, 79, 86, 87, 98, 108, 115, 116, 126, 152, 161, 165, 188, 193, 196, 264, 288, 293, 328, 344, 400, 408, 424, 430, 463, 468, 555, 699, 743, 776, 786, 803, 852]}, "(0, ζ, 0)": {"ζ = 0": [0, 0, 0, 75, 85, 87, 91, 94, 105, 120, 122, 130, 145, 157, 163, 183, 207, 208, 266, 272, 299, 315, 340, 387, 401, 415, 442, 462, 474, 552, 711, 739, 754, 790, 850, 855], "ζ = 1/4*": [29, 36, 71, 73, 78, 80, 91, 100, 106, 114, 120, 128, 148, 151, 166, 184, 196, 207, 264, 267, 297, 312, 342, 386, 404, 416, 438, 455, 479, 552, 713, 739, 763, 791, 844, 856], "ζ = 1/2": [53, 57, 60, 69, 81, 86, 91, 107, 108, 116, 116, 136, 145, 151, 167, 183, 186, 201, 257, 273, 291, 310, 341, 386, 406, 417, 430, 453, 483, 552, 715, 739, 778, 787, 838, 855]}, "(0, 0, ζ)": {"ζ = 0": [0, 0, 0, 75, 85, 89, 91, 94, 105, 120, 122, 130, 144, 148, 157, 183, 207, 220, 256, 271, 299, 315, 340, 387, 403, 415, 448, 467, 474, 552, 711, 738, 751, 754, 851, 855], "ζ = 1/4*": [31, 33, 63, 69, 80, 85, 90, 98, 107, 117, 122, 129, 143, 151, 165, 175, 198, 209, 258, 261, 304, 330, 345, 386, 399, 410, 440, 466, 476, 552, 714, 738, 747, 767, 843, 858], "ζ = 1/2": [54, 57, 58, 68, 82, 85, 88, 101, 110, 120, 125, 125, 141, 157, 160, 174, 191, 198, 250, 258, 307, 346, 353, 384, 396, 403, 432, 469, 474, 552, 716, 738, 748, 778, 836, 860]}}, "density_of_states": {"bin_width_cm-1": 50, "percent_of_modes": [3, 18, 13, 13, 2, 6, 7, 4, 7, 6, 0, 3, 0, 0, 5, 6, 3, 3]}, "mean_frequency_cm-1": 317, "mean_frequency_by_element_cm-1": {"Ba": 97, "Cr": 380, "N": 443}, "debye_temperature_of_the_mean_frequency_K": 609, "widest_gap_cm-1": 143, "branch_groups": [{"branches": 23, "range_cm-1": [0, 353], "kinetic_energy_percent": {"Ba": 52, "N": 33, "Cr": 15}}, {"branches": 6, "range_cm-1": [383, 484], "kinetic_energy_percent": {"N": 81, "Cr": 19}}, {"branches": 1, "range_cm-1": [552, 556], "kinetic_energy_percent": {"N": 76, "Cr": 24}}, {"branches": 1, "range_cm-1": [699, 720], "kinetic_energy_percent": {"N": 85, "Cr": 15}}, {"branches": 5, "range_cm-1": [738, 866], "kinetic_energy_percent": {"N": 78, "Cr": 22}}], "zero_point_energy_meV_per_atom": 59.0, "vibrational_free_energy_meV_per_atom": {"50 K": 58, "100 K": 55, "200 K": 41, "298 K": 18, "600 K": -88, "1000 K": -286}, "vibrational_entropy_J_per_K_mol_atoms": {"50 K": 3.1, "100 K": 8.9, "200 K": 18.5, "298 K": 25.8, "600 K": 41.0, "1000 K": 53.2}, "isochoric_heat_capacity_J_per_K_mol_atoms": {"50 K": 5.8, "100 K": 11.0, "200 K": 16.7, "298 K": 19.8, "600 K": 23.2, "1000 K": 24.3}, "isochoric_specific_heat_at_298_K_J_per_g_K": 0.322, "mean_on_site_force_constant_N_per_m": {"Ba": 89, "Cr": 616, "N": 205}, "rms_displacement_along_one_axis_at_298_K_Å": {"Ba": 0.095, "Cr": 0.072, "N": 0.1}, "rms_displacement_along_one_axis_at_0_K_Å": {"Ba": 0.038, "Cr": 0.037, "N": 0.062}, "rms_displacement_by_axis_at_298_K_Å": {"Ba": {"a": 0.103, "b": 0.091, "c": 0.092}, "Cr": {"a": 0.074, "b": 0.074, "c": 0.07}, "N": {"a": 0.11, "b": 0.103, "c": 0.094}}}, "structure": {"cell": {"a": 5.988, "b": 6.256, "c": 7.027, "alpha": 72.79, "beta": 67.5, "gamma": 63.74}, "sites": [["Ba", "2i", 0.0834, 0.1829, 0.1681], ["Ba", "2i", 0.34, 0.5591, 0.3065], ["Cr", "2i", 0.3671, 0.056, 0.6759], ["N", "2i", 0.1422, 0.3383, 0.732], ["N", "2i", 0.3169, 0.9221, 0.4968], ["N", "2i", 0.4046, 0.8493, 0.8932]], "relaxed_in": "r²SCAN", "starting_structure": "a guess, made by putting other elements into another crystal's structure, and relaxing or resizing it with learned potentials"}, "ground_state": {"method": "r²SCAN", "program": "dft", "energy_above_hull_meV_per_atom": 0, "magnetic_order": "none"}, "notes_on_the_results": {"notes": ["The zone's boundary is listed only where a wave doubles the cell. The softest mode there has 88% of its kinetic energy on Ba and 11% on N.", "The remaining notes are on the crystal's structure and ground state.", "Learned potentials relaxed some other structures of this formula and put them higher, and DFT didn't calculate them, so one may still be lower.", "At its size, the gap in r²SCAN is typically 20 to 40% too narrow, by our tests, and can be under half the real one."]}, "run_times": {"this_property": ["r²SCAN single point, 163 runs: from 17 s (12 atoms, 384 k-points) to 1.9 min (24 atoms, 192 k-points) on 16 vCPUs, summing to 2.2 h.", "r²SCAN DFPT permittivity and Born charges with their ground state (12 atoms, 210 k-points, further k-points of its own for the field's response): 51 s on 16 vCPUs (AMD EPYC).", "phonopy, phonon spectrum and thermal properties from given force constants (12 atoms): 5 s on 4 vCPUs (AMD EPYC).", "phonopy, phonon density of states from given force constants (12 atoms): 3 s on 4 vCPUs (AMD EPYC).", "phonopy, phonon dispersion from given force constants (12 atoms): 2 s on 4 vCPUs (AMD EPYC).", "Together these used 35 vCPU-hours."]}}